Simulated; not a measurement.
{"series": "added HX (8.9 per nm², or 3/2 for each (1×1) cell of the unreconstructed face), on bare wurtzite ZnO(10-10)", "what_changes": "the halogen X", "about": "These values are gathered from the members' own records, and the series may have further members that aren't given here. A pair of members is compared in the methods that have both. The methods disagree on it if two put it in opposite orders, each by more than any stated margin, and it's otherwise too close to tell if one is within that margin. Signs are counted likewise. A percentage is null where the mean size is within the margin. Agreement between methods doesn't show that they're right.", "quantities": [{"quantity": "the mean energy of HX(g) → HX(surface, split or whole), in eV", "methods_and_checks": ["r²SCAN+rVV10, on the lowest structures that a search on learned potentials and DFT's relaxations found. A mean or a change counts from the starting surface. RPBE, rev-vdW-DF2 and HSE06 are single points on the r²SCAN+rVV10 structures and lattice, and of those only rev-vdW-DF2 has dispersion. The cell keeps the untreated lattice, so a modified layer can be strained. Energies have no zero-point, thermal or spin–orbit terms, and none is a barrier. These values haven't been checked against measurements."], "members": [{"member": "F", "note": "Back bonds broken in the cell: 20. Added atoms that lie beneath a neighbour, other than H on N, O or a halogen: 0. Atoms other than H, N, O, S and halogens that lie over 1.2 Å from the starting places that they best match: 4 Zn (up to 3.7 Å; 4 lifted by over 1.5 Å, and at most 2.3). Still whole: 0 of the 12 HF. New bonds among the surface's own atoms: 8 Zn–O. Formed, and still on the surface: 4 H₂O (4 bonded to an atom of the surface).", "r²SCAN+rVV10": -1.44, "RPBE": -1.04, "rev-vdW-DF2": -1.26, "HSE06": -1.29}, {"member": "Cl", "note": "Back bonds broken in the cell: 12. Added atoms that lie beneath a neighbour, other than H on N, O or a halogen: 8. Atoms other than H, N, O, S and halogens that lie over 1.2 Å from the starting places that they best match: 4 Zn (up to 6.4 Å; 4 lifted by over 1.5 Å, and at most 4.2). Still whole: 0 of the 12 HCl. New bonds among the surface's own atoms: 1 Zn–O.", "r²SCAN+rVV10": -1.75, "RPBE": -1.28, "rev-vdW-DF2": -1.58, "HSE06": -1.61}, {"member": "Br", "note": "Back bonds broken in the cell: 12. Added atoms that lie beneath a neighbour, other than H on N, O or a halogen: 8. Atoms other than H, N, O, S and halogens that lie over 1.2 Å from the starting places that they best match: 4 Zn (up to 6.1 Å; 4 lifted by over 1.5 Å, and at most 4.2). Still whole: 0 of the 12 HBr. New bonds among the surface's own atoms: 2 Zn–O.", "r²SCAN+rVV10": -1.86, "RPBE": -1.42, "rev-vdW-DF2": -1.71, "HSE06": -1.72}], "agreement": {"margin": 0.03, "all methods": {"on_each_member's_sign": {"agree": 3, "disagree": 0}, "on_each_pair's_order": {"agree": 3, "disagree": 0}}, "RPBE against r²SCAN+rVV10": {"on_each_member's_sign": {"agree": 3, "disagree": 0}, "on_each_pair's_order": {"agree": 3, "disagree": 0}, "mean_difference": 0.437, "mean_absolute_difference_as_percent_of_the_mean_size": 25.9, "mean_absolute_difference_in_changes_between_members_as_percent_of_their_mean_size": 16.7}, "rev-vdW-DF2 against r²SCAN+rVV10": {"on_each_member's_sign": {"agree": 3, "disagree": 0}, "on_each_pair's_order": {"agree": 3, "disagree": 0}, "mean_difference": 0.167, "mean_absolute_difference_as_percent_of_the_mean_size": 9.9, "mean_absolute_difference_in_changes_between_members_as_percent_of_their_mean_size": 7.1}, "HSE06 against r²SCAN+rVV10": {"on_each_member's_sign": {"agree": 3, "disagree": 0}, "on_each_pair's_order": {"agree": 3, "disagree": 0}, "mean_difference": 0.143, "mean_absolute_difference_as_percent_of_the_mean_size": 8.5, "mean_absolute_difference_in_changes_between_members_as_percent_of_their_mean_size": 2.4}}}, {"quantity": "the rise of the vacuum level over the slab's inside, in eV", "methods_and_checks": ["r²SCAN+rVV10, on the lowest structures that a search on learned potentials and DFT's relaxations found. A mean or a change counts from the starting surface. RPBE, rev-vdW-DF2 and HSE06 are single points on the r²SCAN+rVV10 structures and lattice, and of those only rev-vdW-DF2 has dispersion. The cell keeps the untreated lattice, so a modified layer can be strained. Energies have no zero-point, thermal or spin–orbit terms, and none is a barrier. These values haven't been checked against measurements. A rebuilt layer's shift of levels depends on the structure that its search ended in, which all the methods share. In 76 such layers a second search moved it by a mean 22% (0.24 eV) in r²SCAN+rVV10, and by up to 2 eV, with a change of sign. It moved 78 plain overlayers' shifts by a mean 4%, and seven of those by 0.05 to 0.5 eV."], "members": [{"member": "F", "r²SCAN+rVV10": 0.61, "RPBE": 0.66, "rev-vdW-DF2": 0.57, "HSE06": 0.74}, {"member": "Cl", "r²SCAN+rVV10": 1.4, "RPBE": 1.47, "rev-vdW-DF2": 1.28, "HSE06": 1.55}, {"member": "Br", "r²SCAN+rVV10": 1.34, "RPBE": 1.39, "rev-vdW-DF2": 1.19, "HSE06": 1.5}], "agreement": {"margin": 0.03, "all methods": {"on_each_member's_sign": {"agree": 3, "disagree": 0}, "on_each_pair's_order": {"agree": 3, "disagree": 0}}, "RPBE against r²SCAN+rVV10": {"on_each_member's_sign": {"agree": 3, "disagree": 0}, "on_each_pair's_order": {"agree": 3, "disagree": 0}, "mean_difference": 0.0567, "mean_absolute_difference_as_percent_of_the_mean_size": 5.1, "mean_absolute_difference_in_changes_between_members_as_percent_of_their_mean_size": 2.5}, "rev-vdW-DF2 against r²SCAN+rVV10": {"on_each_member's_sign": {"agree": 3, "disagree": 0}, "on_each_pair's_order": {"agree": 3, "disagree": 0}, "mean_difference": -0.103, "mean_absolute_difference_as_percent_of_the_mean_size": 9.3, "mean_absolute_difference_in_changes_between_members_as_percent_of_their_mean_size": 13.9}, "HSE06 against r²SCAN+rVV10": {"on_each_member's_sign": {"agree": 3, "disagree": 0}, "on_each_pair's_order": {"agree": 3, "disagree": 0}, "mean_difference": 0.147, "mean_absolute_difference_as_percent_of_the_mean_size": 13.1, "mean_absolute_difference_in_changes_between_members_as_percent_of_their_mean_size": 3.8}}}, {"quantity": "the energy to take off ZnX₂(g), in eV", "methods_and_checks": ["r²SCAN+rVV10. Each value is one local removal from the lowest structure that a search found, with ligands from within 5 Å. What stays behind was only relaxed, so a value is an upper bound, and can jump by several eV between members with the atom that was within reach and how well its hole heals. All the methods share those structures, so their agreement doesn't make such a jump a trend in etching. None has been checked against a measurement. RPBE, rev-vdW-DF2 and HSE06 are single points on the r²SCAN+rVV10 structures and lattice, and of those only rev-vdW-DF2 has dispersion. The cell keeps the untreated lattice, so a modified layer can be strained. Energies have no zero-point, thermal or spin–orbit terms, and none is a barrier."], "members": [{"member": "F", "note": "Bonds cut: 2 Zn–O and 2 Zn–F. It had 2 of its 2 ligands already.", "r²SCAN+rVV10": 3.21, "RPBE": 1.69, "rev-vdW-DF2": 2.54, "HSE06": 2.59}, {"member": "Cl", "note": "Bonds cut: 3 Zn–Cl. It had 2 of its 2 ligands already.", "r²SCAN+rVV10": 2.09, "RPBE": 0.77, "rev-vdW-DF2": 1.66, "HSE06": 1.46}, {"member": "Br", "note": "Bonds cut: 3 Zn–Br. It had 2 of its 2 ligands already.", "r²SCAN+rVV10": 2.34, "RPBE": 0.97, "rev-vdW-DF2": 1.98, "HSE06": 1.61}], "agreement": {"margin": 0.03, "all methods": {"on_each_member's_sign": {"agree": 3, "disagree": 0}, "on_each_pair's_order": {"agree": 3, "disagree": 0}}, "RPBE against r²SCAN+rVV10": {"on_each_member's_sign": {"agree": 3, "disagree": 0}, "on_each_pair's_order": {"agree": 3, "disagree": 0}, "mean_difference": -1.4, "mean_absolute_difference_as_percent_of_the_mean_size": 55.1, "mean_absolute_difference_in_changes_between_members_as_percent_of_their_mean_size": 17.9}, "rev-vdW-DF2 against r²SCAN+rVV10": {"on_each_member's_sign": {"agree": 3, "disagree": 0}, "on_each_pair's_order": {"agree": 3, "disagree": 0}, "mean_difference": -0.487, "mean_absolute_difference_as_percent_of_the_mean_size": 19.1, "mean_absolute_difference_in_changes_between_members_as_percent_of_their_mean_size": 27.7}, "HSE06 against r²SCAN+rVV10": {"on_each_member's_sign": {"agree": 3, "disagree": 0}, "on_each_pair's_order": {"agree": 3, "disagree": 0}, "mean_difference": -0.66, "mean_absolute_difference_as_percent_of_the_mean_size": 25.9, "mean_absolute_difference_in_changes_between_members_as_percent_of_their_mean_size": 9.8}}}, {"quantity": "the energy to take off H₂O(g), in eV", "methods_and_checks": ["r²SCAN+rVV10. Each value is one local removal from the lowest structure that a search found, with ligands from within 5 Å. What stays behind was only relaxed, so a value is an upper bound, and can jump by several eV between members with the atom that was within reach and how well its hole heals. All the methods share those structures, so their agreement doesn't make such a jump a trend in etching. None has been checked against a measurement. RPBE, rev-vdW-DF2 and HSE06 are single points on the r²SCAN+rVV10 structures and lattice, and of those only rev-vdW-DF2 has dispersion. The cell keeps the untreated lattice, so a modified layer can be strained. Energies have no zero-point, thermal or spin–orbit terms, and none is a barrier."], "members": [{"member": "F", "note": "Bonds cut: 1 Zn–O. It had 2 of its 2 ligands already.", "r²SCAN+rVV10": 0.87, "RPBE": 0.49, "rev-vdW-DF2": 0.83, "HSE06": 0.72}, {"member": "Cl", "note": "Bonds cut: 3 Zn–O and 1 O–H. It had 1 of its 2 ligands, and took 1 from other atoms.", "r²SCAN+rVV10": 1.68, "RPBE": 0.84, "rev-vdW-DF2": 1.45, "HSE06": 1.34}, {"member": "Br", "note": "Bonds cut: 3 Zn–O and 1 O–H. It had 1 of its 2 ligands, and took 1 from other atoms.", "r²SCAN+rVV10": 2.0, "RPBE": 1.27, "rev-vdW-DF2": 1.78, "HSE06": 1.72}], "agreement": {"margin": 0.03, "all methods": {"on_each_member's_sign": {"agree": 3, "disagree": 0}, "on_each_pair's_order": {"agree": 3, "disagree": 0}}, "RPBE against r²SCAN+rVV10": {"on_each_member's_sign": {"agree": 3, "disagree": 0}, "on_each_pair's_order": {"agree": 3, "disagree": 0}, "mean_difference": -0.65, "mean_absolute_difference_as_percent_of_the_mean_size": 42.9, "mean_absolute_difference_in_changes_between_members_as_percent_of_their_mean_size": 40.7}, "rev-vdW-DF2 against r²SCAN+rVV10": {"on_each_member's_sign": {"agree": 3, "disagree": 0}, "on_each_pair's_order": {"agree": 3, "disagree": 0}, "mean_difference": -0.163, "mean_absolute_difference_as_percent_of_the_mean_size": 10.8, "mean_absolute_difference_in_changes_between_members_as_percent_of_their_mean_size": 16.8}, "HSE06 against r²SCAN+rVV10": {"on_each_member's_sign": {"agree": 3, "disagree": 0}, "on_each_pair's_order": {"agree": 3, "disagree": 0}, "mean_difference": -0.257, "mean_absolute_difference_as_percent_of_the_mean_size": 16.9, "mean_absolute_difference_in_changes_between_members_as_percent_of_their_mean_size": 16.8}}}]}